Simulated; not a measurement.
{"formula": "Hf3Se4", "space_group": "C2/m", "property": "orbital make-up of the electronic states", "method": {"name": "r²SCAN, with Löwdin's projections of the states", "program": "our DFT code", "known_error": "In our tests on 61 crystals, our DFT code and VASP agreed within 0.05 eV on a centre and 1 point on a share nine times in ten, but another choice of orbitals often changes a share by 10 to 60% of itself, and typically moves a centre by 0.1 eV, or by 0.3 for an early metal's d and 0.7 for a metal's p."}, "notes": ["Our DFT code projects the states on free atoms' orbitals, made orthogonal by Löwdin's method, and our own script averages over energy, so counts and shares are approximate.", "A shell's centre is the mean energy of the middle 80% of its filled states, over all its element's atoms, and its marks are the means around their 10% and 90% points. Its count includes its share of the bonds, so a formally empty shell has one too.", "Energies are from the Fermi level, and states are counted down to −17 eV. A shell may have gaps between its marks, so its centre is a mean and needn't be a level. Weight in a distant band can pull a mark far out, and the centre too.", "Densities of states are of both spins, and are converged to about 5%, except beside narrow peaks and in dips. Those at the Fermi level are averaged over about 0.1 eV, so beside a steep edge they take in its tail.", "The rest of the states lies in shells that aren't named, such as most elements' outer s, or in no orbital, as between the atoms. Most metals' empty p shells aren't projected on, so their neighbours' counts and shares take in part of that weight.", "These states are calculated without spin–orbit coupling, which would split Hf 5d and Se 4p."], "caution": "The crystal's structure or ground state is in some doubt; see the notes after the results.", "values": {"filled_shells": {"Hf 5d": {"electrons_per_atom": 3.0, "centre_eV": null, "lower_mark_eV": null, "upper_mark_eV": -0.3}, "Se 4p": {"electrons_per_atom": 4.5, "centre_eV": -4.53, "lower_mark_eV": -6.4, "upper_mark_eV": -3.0}}, "states_at_the_fermi_level_per_eV_per_atom": 0.44, "mean_states_per_eV_per_atom_in_ranges_from_the_fermi_level": {"−1.5 to 0 eV": 0.38, "−0.3 to 0 eV": 0.53, "0 to 0.3 eV": 0.32, "0 to 1.5 eV": 0.58}, "shares_at_the_fermi_level_percent": {"Hf 5d": 81, "Se 4p": 13, "the rest": 6}, "states_at_the_fermi_level_per_eV_per_atom_of_its_element": {"Hf 5d": 0.83, "Se 4p": 0.1}}, "structure": {"cell": {"a": 14.399, "b": 3.634, "c": 6.675, "beta": 118.41}, "sites": [["Hf", "2a", 0, 0, 0], ["Hf", "4i", 0.2539, 0, 0.2029], ["Se", "4i", 0.1049, 0, 0.7653], ["Se", "4i", 0.3637, 0, 0.696]], "relaxed_in": "r²SCAN", "starting_structure": "a guess, made by putting other elements into another crystal's structure, and relaxing or resizing it with learned potentials"}, "ground_state": {"method": "r²SCAN", "program": "our DFT code", "energy_above_hull_meV_per_atom": 76, "magnetic_order": "none"}, "notes_on_the_results": {"notes": ["Part of Hf 5d lies far down, among the s bands, which pull its lower mark down to −10.1 eV, and can pull its centre too, which comes out at −3.36 eV, so neither is given as a value.", "Within 1.5 eV of the Fermi level the density of states, per eV and atom and averaged over about 0.1 eV, is highest (0.79) at +0.65 eV. Within 1.5 eV of the Fermi level it is lowest (0.050) at the lower end of that range.", "The remaining notes are on the crystal's structure and ground state.", "Another structure of this formula, one built by analogy with a form of Ti₃Se₄, in space group P6_3/m, lies 34 meV per atom below the crystal."]}, "run_times": {"this_property": ["Our DFT code, r²SCAN single point with density of states (7 atoms, 600 k-points, 3,971-point k-mesh for the density of states): 61 s on 16 vCPUs (AMD EPYC)."]}}